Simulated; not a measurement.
{"material": "R-3 ZnPtF₆(01-12) on Pnnm FeAs₂(010)", "family": "junctions of semiconductors and insulators", "design": {"substrate": "FeAs2", "film": "ZnPtF6", "fit": 1}, "method": "One abrupt interface between two stoichiometric slabs in vacuum, at 0 K, with the film strained to the substrate. Indices are on the axes of each space group's standard setting. Each crystal was relaxed beforehand in r²SCAN+rVV10 in VASP. The learned potential PET-MAD ranked its faces and endings, and with D3 chose the arrangement, and but for magnetic metals and some other magnets set the film's thinning and inner displacements and each slab's far face, which DFT holds as they are. r²SCAN+rVV10 in our DFT code (PAW, 480 eV, dipole correction) relaxed up to 6 Å on each side of the interface, and the same atoms of each slab alone, for up to three pairs of endings. The values are those of the pair with the highest work of separation less the cost of its two cuts, which is the potential's less what the bare slabs gain in DFT. Band edges are those of the unstrained bulk crystals in HSE06, plus any spin–orbit shift from r²SCAN in VASP, lined up by the atoms' potentials in each slab's middle, and followed to the interface along any field there.", "check_against_measurements": {"summary": "The valence offsets were compared with published measurements on 103 pairs, whatever face was measured, and the conduction offsets on 40, many of them derived from measured gaps. They were 0.91 and 0.93 eV off (root mean square). Half of the valence offsets were within 0.38 eV, but 19 missed by over 1 eV, and the worst by 3.9 eV. Sorted afterwards, those with a face that is said to be made neutral by a partly filled plane, or with a warning of a field, did no better than predicting no change, and those with a gap of over 6 eV were about 1.2 eV off. The work and the dipole are unchecked. About a fifth of the library was added after this comparison: most of its magnets, ordered alloys and semimetals, every crystal of over 24 atoms, and those with Pr, Nd or a noble gas.", "properties": {"valence offset": {"bar": "missed, with a mean error in a change of 0.92 eV, against a bar of 0.35 and 1.76 for predicting no change", "least_change_taken_as_resolved": "0.95 eV"}, "conduction offset": {"bar": "missed, with a mean error in a change of 0.70 eV, against a bar of 0.35 and 1.42 for predicting no change", "least_change_taken_as_resolved": "0.95 eV"}}}, "known_limit": "Our DFT code often warns that a k-mesh, which is shifted off Γ, lacks the crystal's symmetry. For 107 bulk crystals with that warning, the HSE06 gaps were within 0.1 eV of VASP's. Its effect on the slabs is untested.", "warnings": ["FeAs₂ is taken to have no magnetic order, and so has no spin here, whether or not r²SCAN would give it a moment.", "Nothing tests how far the two crystals would react in time, or whether this interface could be grown. Other faces, endings or oxygen contents can give very different values."], "caution": "Some of these results are doubtful; see the notes after them.", "substrate": {"formula": "FeAs2", "space_group": "Pnnm", "lattice_lengths_A": [5.241, 5.952, 2.864], "face": "(010)", "cells_in_the_ending": 1, "outer_planes_before_relaxing": "As, Fe at 0.8 Å, As at 1.6 Å, As at 3.0 Å", "on_the_relaxed_bare_face": "each element's outermost atom lies at a depth of 0.0 Å for As and 1.0 Å for Fe", "hse06_gap_eV": 1.32, "r2scan_rvv10_gap_without_spin_orbit_coupling_eV": 0.52, "spin_orbit_coupling_included": true, "bare_ionisation_energy_eV": 5.92, "bare_electron_affinity_eV": 4.59}, "film": {"formula": "ZnPtF6", "space_group": "R-3", "lattice_lengths_A": [4.885, 4.885, 13.763], "face": "(01-12)", "cells_in_the_ending": 1, "outer_planes_before_relaxing": "F, F₂ at 1.2 Å, ZnPt at 1.8 Å, F₂ at 2.4 Å (the cut goes through a plane of F₂, and leaves it partly filled, with F)", "on_the_relaxed_bare_face": "each element's outermost atom lies at a depth of 0.0 Å for F, 1.7 Å for Pt and 1.9 Å for Zn", "note": "The lattice lengths are the unstrained crystal's, and the bare levels the strained film's.", "hse06_gap_eV": 4.27, "r2scan_rvv10_gap_without_spin_orbit_coupling_eV": 2.73, "spin_orbit_coupling_included": true, "bare_ionisation_energy_eV": 10.24, "bare_electron_affinity_eV": 5.97}, "fit": "3 cells of ZnPtF₆(01-12) on 5 of FeAs₂(010), with [01-1-1] along [100], in 75.0 Å² and 240 atoms; the film is strained by −2.3% and −2.7% in the plane and +1.6% along its normal", "values": {"valence_offset_eV": -2.57, "conduction_offset_eV": 0.37, "work_of_separation_J_per_m2": 0.7, "shortest_distance_across_A": 2.13, "interface_dipole_eV": 1.75, "alignment": "straddling (type I), with the lower conduction edge in FeAs₂ and the higher valence edge in FeAs₂"}, "standard_errors": {}, "definitions": {"valence_offset_eV": "The film's valence edge less the substrate's.", "conduction_offset_eV": "The film's conduction edge less the substrate's.", "work_of_separation_J_per_m2": "The energy to part the interface into two relaxed slabs, with the film still strained.", "shortest_distance_across_A": "The shortest distance between an atom of the substrate and one of the film.", "interface_dipole_eV": "How far joining raises the film's levels against the substrate's, from where a common vacuum level puts them."}, "search": ["the learned potential PET-MAD, with D3's dispersion, relaxed 32 placings, and has a work of separation of 0.96 J/m² for this one", "FeAs₂ ends, before relaxing and in one cell of its face, in As, Fe at 0.8 Å, As at 1.6 Å, As at 3.0 Å", "ZnPtF₆ ends, before relaxing and in one cell of its face, in F, F₂ at 1.2 Å, ZnPt at 1.8 Å, F₂ at 2.4 Å (the cut goes through a plane of F₂, and leaves it partly filled, with F)"], "other_endings": [], "bonding": "shortest distance across 2.13 Å (F–Fe, the film's atom first); contacts within 1.17 times their covalent radii and 0.7 Å of both atoms' shortest: F–Fe 1.3 per nm² at 2.13 Å, Zn–As 2.7 per nm² at 2.67–2.69 Å", "structure": {"cell_A": [[0.0, 5.241, 0.0], [-14.318, 0.0, 0.0], [0.0, 0.0, 56.0]], "symbols": "As Fe As As Fe As As Fe As As Fe As As Fe As As Fe As As Fe As As Fe As As Fe As As Fe As As Fe As As Fe As As Fe As As Fe As As Fe As As Fe As As Fe As As Fe As As Fe As As Fe As As Fe As As Fe As As Fe As As Fe As As Fe As As Fe As As Fe As As Fe As As Fe As As Fe As As Fe As As Fe As As Fe As As Fe As As Fe As As Fe As As Fe As As Fe As As Fe As As Fe As F F F Zn Pt F F F F F F Zn Pt F F F F F F Zn Pt F F F F F F Zn Pt F F F F F F Zn Pt F F F F F F Zn Pt F F F F F F Zn Pt F F F F F F Zn Pt F F F F F F Zn Pt F F F F F F Zn Pt F F F F F F Zn Pt F F F F F F Zn Pt F F F F F F Zn Pt F F F F F F Zn Pt F F F F F F Zn Pt F F F", "substrate_atoms": 120, "positions_from_the_learned_potential_A": [[-11.45, 4.29, 7.04], [-10.02, 2.69, 8.0], [-11.45, 0.96, 8.68], [-10.02, 3.56, 10.07], [-11.45, 0.0, 10.86], [-10.02, 1.67, 11.68], [-11.45, 4.31, 13.0], [-10.02, 2.62, 13.81], [-11.45, 0.94, 14.63], [-10.02, 3.56, 15.97], [-11.45, 0.0, 16.79], [-10.02, 1.69, 17.61], [-11.45, 4.31, 18.95], [-10.02, 2.62, 19.77], [-11.45, 0.94, 20.58], [-10.02, 3.56, 21.93], [-11.45, 0.0, 22.74], [-10.02, 1.69, 23.56], [-11.45, 4.31, 24.9], [-10.03, 2.63, 25.73], [-11.45, 0.94, 26.55], [-10.02, 3.6, 27.91], [-11.54, 0.04, 28.69], [-10.01, 1.65, 29.41], [-8.59, 4.29, 7.04], [-7.16, 2.69, 8.0], [-8.59, 0.96, 8.68], [-7.16, 3.56, 10.07], [-8.59, 0.0, 10.86], [-7.16, 1.67, 11.68], [-8.59, 4.31, 13.0], [-7.16, 2.62, 13.81], [-8.59, 0.94, 14.63], [-7.16, 3.56, 15.97], [-8.59, 0.0, 16.79], [-7.16, 1.69, 17.61], [-8.59, 4.31, 18.95], [-7.16, 2.62, 19.77], [-8.59, 0.94, 20.58], [-7.16, 3.56, 21.93], [-8.59, 0.0, 22.74], [-7.16, 1.69, 23.56], [-8.6, 4.31, 24.9], [-7.16, 2.62, 25.69], [-8.59, 0.93, 26.54], [-7.13, 3.54, 27.83], [-8.51, 0.04, 28.66], [-7.07, 1.74, 29.52], [-5.72, 4.29, 7.04], [-4.3, 2.69, 8.0], [-5.72, 0.96, 8.68], [-4.29, 3.56, 10.07], [-5.72, 0.0, 10.86], [-4.29, 1.67, 11.68], [-5.73, 4.31, 13.0], [-4.3, 2.62, 13.81], [-5.73, 0.94, 14.63], [-4.3, 3.56, 15.97], [-5.73, 0.0, 16.79], [-4.3, 1.69, 17.61], [-5.73, 4.31, 18.95], [-4.3, 2.62, 19.77], [-5.73, 0.94, 20.58], [-4.3, 3.56, 21.93], [-5.73, 0.0, 22.74], [-4.3, 1.69, 23.56], [-5.73, 4.28, 24.86], [-4.29, 2.63, 25.69], [-5.73, 0.94, 26.45], [-4.3, 3.62, 27.8], [-5.74, 0.06, 28.51], [-4.32, 1.69, 29.32], [-2.86, 4.29, 7.04], [-1.43, 2.69, 8.0], [-2.86, 0.96, 8.68], [-1.43, 3.56, 10.07], [-2.86, 0.0, 10.86], [-1.43, 1.67, 11.68], [-2.86, 4.31, 13.0], [-1.43, 2.62, 13.81], [-2.86, 0.94, 14.63], [-1.43, 3.56, 15.97], [-2.86, 0.0, 16.79], [-1.43, 1.69, 17.61], [-2.86, 4.31, 18.95], [-1.43, 2.62, 19.77], [-2.86, 0.94, 20.58], [-1.43, 3.56, 21.93], [-2.86, 0.0, 22.74], [-1.43, 1.69, 23.56], [-2.86, 4.31, 24.89], [-1.44, 2.62, 25.69], [-2.85, 0.94, 26.52], [-1.44, 3.54, 27.87], [-2.86, 0.04, 28.64], [-1.43, 1.71, 29.55], [-14.31, 4.29, 7.04], [-12.89, 2.69, 8.0], [-14.31, 0.96, 8.68], [-12.88, 3.56, 10.07], [-14.32, 0.0, 10.86], [-12.88, 1.67, 11.68], [0.0, 4.31, 13.0], [-12.89, 2.62, 13.81], [0.0, 0.94, 14.63], [-12.89, 3.56, 15.97], [0.0, 0.0, 16.79], [-12.89, 1.69, 17.61], [0.0, 4.31, 18.95], [-12.89, 2.62, 19.77], [0.0, 0.94, 20.58], [-12.89, 3.56, 21.93], [0.0, 0.0, 22.74], [-12.89, 1.69, 23.56], [-0.01, 4.28, 24.87], [-12.89, 2.63, 25.69], [-0.01, 0.94, 26.47], [-12.93, 3.61, 27.81], [-0.04, 0.07, 28.53], [-12.98, 1.73, 29.37], [-8.78, 1.72, 48.96], [-6.45, 2.4, 47.85], [-7.23, 5.01, 47.88], [-5.74, 4.02, 47.05], [-8.03, 1.43, 47.25], [-8.8, 3.11, 46.64], [-9.61, 0.47, 46.66], [-7.25, 1.11, 45.44], [-6.47, 3.74, 45.25], [-8.84, 4.41, 44.15], [-9.66, 1.82, 44.13], [-8.01, 0.87, 43.56], [-5.64, 3.49, 43.5], [-6.38, 5.17, 42.9], [-7.21, 2.55, 42.87], [-9.66, 3.25, 41.73], [-8.78, 0.64, 41.64], [-6.46, 1.33, 40.49], [-7.29, 3.95, 40.46], [-5.64, 3.02, 39.86], [-8.03, 0.4, 39.86], [-8.77, 2.09, 39.24], [-9.59, 4.7, 39.21], [-7.27, 0.16, 38.07], [-6.39, 2.8, 37.98], [-8.84, 3.49, 36.83], [-9.68, 0.87, 36.8], [-8.02, 5.19, 36.23], [-5.65, 2.56, 36.21], [-6.42, 4.22, 35.54], [-7.21, 1.62, 35.51], [-9.57, 2.3, 34.48], [-8.78, 4.9, 34.27], [-6.63, 0.34, 32.83], [-7.51, 2.93, 32.92], [-5.77, 2.09, 32.76], [-8.3, 4.64, 32.41], [-9.11, 1.1, 31.89], [-9.92, 3.67, 31.93], [-7.96, 4.4, 30.46], [-13.55, 1.72, 48.96], [-11.23, 2.4, 47.85], [-12.0, 5.01, 47.88], [-10.51, 4.02, 47.05], [-12.8, 1.43, 47.25], [-13.57, 3.11, 46.64], [-0.07, 0.47, 46.66], [-12.03, 1.11, 45.44], [-11.24, 3.74, 45.25], [-13.61, 4.41, 44.15], [-0.11, 1.82, 44.13], [-12.78, 0.87, 43.56], [-10.41, 3.49, 43.5], [-11.16, 5.17, 42.9], [-11.98, 2.55, 42.87], [-0.11, 3.25, 41.73], [-13.55, 0.64, 41.64], [-11.23, 1.33, 40.49], [-12.06, 3.95, 40.46], [-10.42, 3.02, 39.86], [-12.8, 0.4, 39.86], [-13.54, 2.09, 39.24], [-0.05, 4.7, 39.21], [-12.05, 0.16, 38.07], [-11.16, 2.8, 37.98], [-13.61, 3.49, 36.83], [-0.13, 0.87, 36.8], [-12.81, 5.18, 36.22], [-10.42, 2.56, 36.22], [-11.2, 4.22, 35.56], [-12.0, 1.62, 35.53], [-0.13, 2.27, 34.4], [-13.67, 4.85, 34.17], [-11.33, 0.29, 33.14], [-12.25, 2.89, 33.02], [-10.54, 2.04, 32.87], [-12.89, 4.62, 32.41], [-13.66, 1.09, 31.86], [-0.14, 3.68, 31.69], [-12.03, 4.42, 30.58], [-4.01, 1.72, 48.96], [-1.68, 2.4, 47.85], [-2.46, 5.01, 47.88], [-0.96, 4.02, 47.05], [-3.25, 1.43, 47.25], [-4.03, 3.11, 46.64], [-4.84, 0.47, 46.66], [-2.48, 1.11, 45.44], [-1.69, 3.74, 45.25], [-4.06, 4.41, 44.15], [-4.88, 1.82, 44.13], [-3.24, 0.87, 43.56], [-0.87, 3.49, 43.5], [-1.61, 5.17, 42.9], [-2.43, 2.55, 42.87], [-4.89, 3.25, 41.73], [-4.0, 0.64, 41.64], [-1.68, 1.33, 40.49], [-2.52, 3.95, 40.46], [-0.87, 3.02, 39.86], [-3.26, 0.4, 39.86], [-4.0, 2.09, 39.24], [-4.82, 4.7, 39.21], [-2.5, 0.16, 38.07], [-1.62, 2.8, 37.98], [-4.07, 3.49, 36.83], [-4.9, 0.87, 36.8], [-3.26, 5.18, 36.22], [-0.89, 2.55, 36.2], [-1.67, 4.22, 35.53], [-2.47, 1.62, 35.53], [-4.85, 2.29, 34.42], [-4.06, 4.9, 34.17], [-1.79, 0.32, 32.88], [-2.64, 2.94, 32.89], [-0.92, 2.08, 32.64], [-3.43, 4.65, 32.36], [-4.26, 1.11, 31.85], [-5.06, 3.69, 31.78], [-2.8, 4.38, 30.48]], "relaxed_positions_A": [[-11.45, 4.29, 7.04], [-10.02, 2.69, 8.0], [-11.45, 0.96, 8.68], [-10.02, 3.56, 10.07], [-11.45, 0.0, 10.86], [-10.02, 1.67, 11.68], [-11.45, 4.31, 13.0], [-10.02, 2.62, 13.81], [-11.45, 0.94, 14.63], [-10.02, 3.56, 15.97], [-11.45, 0.0, 16.79], [-10.02, 1.69, 17.61], [-11.45, 4.31, 18.95], [-10.02, 2.62, 19.77], [-11.45, 0.94, 20.58], [-10.02, 3.56, 21.93], [-11.45, 0.0, 22.74], [-10.02, 1.69, 23.56], [-11.44, 4.3, 24.9], [-10.02, 2.62, 25.75], [-11.45, 0.94, 26.53], [-10.03, 3.56, 27.98], [-11.51, 0.04, 28.62], [-10.12, 1.67, 29.59], [-8.59, 4.29, 7.04], [-7.16, 2.69, 8.0], [-8.59, 0.96, 8.68], [-7.16, 3.56, 10.07], [-8.59, 0.0, 10.86], [-7.16, 1.67, 11.68], [-8.59, 4.31, 13.0], [-7.16, 2.62, 13.81], [-8.59, 0.94, 14.63], [-7.16, 3.56, 15.97], [-8.59, 0.0, 16.79], [-7.16, 1.69, 17.61], [-8.59, 4.31, 18.95], [-7.16, 2.62, 19.77], [-8.59, 0.94, 20.58], [-7.16, 3.56, 21.93], [-8.59, 0.0, 22.74], [-7.16, 1.69, 23.56], [-8.59, 4.31, 24.93], [-7.16, 2.62, 25.73], [-8.59, 0.95, 26.58], [-7.14, 3.55, 27.91], [-8.54, 0.06, 28.69], [-7.06, 1.71, 29.58], [-5.72, 4.29, 7.04], [-4.3, 2.69, 8.0], [-5.72, 0.96, 8.68], [-4.29, 3.56, 10.07], [-5.72, 0.0, 10.86], [-4.29, 1.67, 11.68], [-5.73, 4.31, 13.0], [-4.3, 2.62, 13.81], [-5.73, 0.94, 14.63], [-4.3, 3.56, 15.97], [-5.73, 0.0, 16.79], [-4.3, 1.69, 17.61], [-5.73, 4.31, 18.95], [-4.3, 2.62, 19.77], [-5.73, 0.94, 20.58], [-4.3, 3.56, 21.93], [-5.73, 0.0, 22.74], [-4.3, 1.69, 23.56], [-5.73, 4.29, 24.88], [-4.28, 2.63, 25.69], [-5.72, 0.94, 26.49], [-4.28, 3.58, 27.83], [-5.7, 0.06, 28.54], [-4.31, 1.74, 29.44], [-2.86, 4.29, 7.04], [-1.43, 2.69, 8.0], [-2.86, 0.96, 8.68], [-1.43, 3.56, 10.07], [-2.86, 0.0, 10.86], [-1.43, 1.67, 11.68], [-2.86, 4.31, 13.0], [-1.43, 2.62, 13.81], [-2.86, 0.94, 14.63], [-1.43, 3.56, 15.97], [-2.86, 0.0, 16.79], [-1.43, 1.69, 17.61], [-2.86, 4.31, 18.95], [-1.43, 2.62, 19.77], [-2.86, 0.94, 20.58], [-1.43, 3.56, 21.93], [-2.86, 0.0, 22.74], [-1.43, 1.69, 23.56], [-2.86, 4.31, 24.9], [-1.43, 2.61, 25.73], [-2.86, 0.95, 26.54], [-1.43, 3.55, 27.94], [-2.87, 0.05, 28.65], [-1.42, 1.67, 29.6], [-14.31, 4.29, 7.04], [-12.89, 2.69, 8.0], [-14.31, 0.96, 8.68], [-12.88, 3.56, 10.07], [-14.32, 0.0, 10.86], [-12.88, 1.67, 11.68], [0.0, 4.31, 13.0], [-12.89, 2.62, 13.81], [0.0, 0.94, 14.63], [-12.89, 3.56, 15.97], [0.0, 0.0, 16.79], [-12.89, 1.69, 17.61], [0.0, 4.31, 18.95], [-12.89, 2.62, 19.77], [0.0, 0.94, 20.58], [-12.89, 3.56, 21.93], [0.0, 0.0, 22.74], [-12.89, 1.69, 23.56], [-0.0, 4.29, 24.89], [-12.88, 2.63, 25.7], [0.0, 0.95, 26.5], [-12.9, 3.57, 27.84], [-0.0, 0.06, 28.57], [-12.91, 1.74, 29.47], [-8.89, 1.6, 48.79], [-6.56, 2.28, 47.69], [-7.34, 4.89, 47.71], [-5.84, 3.91, 46.88], [-8.13, 1.32, 47.08], [-8.91, 2.99, 46.47], [-9.72, 0.36, 46.5], [-7.36, 0.99, 45.27], [-6.57, 3.62, 45.08], [-8.94, 4.3, 43.98], [-9.76, 1.7, 43.97], [-8.12, 0.75, 43.39], [-5.75, 3.37, 43.33], [-6.49, 5.06, 42.74], [-7.31, 2.43, 42.71], [-9.77, 3.13, 41.57], [-8.88, 0.52, 41.48], [-6.56, 1.21, 40.32], [-7.4, 3.83, 40.3], [-5.75, 2.9, 39.69], [-8.14, 0.28, 39.69], [-8.88, 1.97, 39.08], [-9.7, 4.58, 39.04], [-7.38, 0.04, 37.9], [-6.5, 2.68, 37.81], [-8.95, 3.37, 36.66], [-9.78, 0.75, 36.63], [-8.12, 5.07, 36.09], [-5.75, 2.44, 36.04], [-6.5, 4.12, 35.44], [-7.34, 1.53, 35.42], [-9.82, 2.2, 34.23], [-8.88, 4.8, 34.29], [-6.52, 0.26, 33.05], [-7.44, 2.89, 33.06], [-5.87, 1.99, 32.39], [-8.16, 4.61, 32.5], [-8.82, 1.09, 32.0], [-9.79, 3.77, 31.88], [-7.64, 4.44, 30.63], [-13.66, 1.6, 48.79], [-11.33, 2.28, 47.69], [-12.11, 4.89, 47.71], [-10.62, 3.91, 46.88], [-12.91, 1.32, 47.08], [-13.68, 2.99, 46.47], [-0.17, 0.36, 46.5], [-12.13, 0.99, 45.27], [-11.35, 3.62, 45.08], [-13.72, 4.3, 43.98], [-0.22, 1.7, 43.97], [-12.89, 0.75, 43.39], [-10.52, 3.37, 43.33], [-11.26, 5.06, 42.74], [-12.09, 2.43, 42.71], [-0.22, 3.13, 41.57], [-13.66, 0.52, 41.48], [-11.33, 1.21, 40.32], [-12.17, 3.83, 40.3], [-10.52, 2.9, 39.69], [-12.91, 0.28, 39.69], [-13.65, 1.97, 39.08], [-0.15, 4.58, 39.04], [-12.15, 0.04, 37.9], [-11.27, 2.68, 37.81], [-13.72, 3.37, 36.66], [-0.24, 0.75, 36.63], [-12.91, 5.06, 36.05], [-10.53, 2.44, 36.03], [-11.28, 4.11, 35.42], [-12.13, 1.53, 35.42], [-0.3, 2.18, 34.22], [-13.68, 4.75, 34.18], [-11.31, 0.31, 33.07], [-12.12, 2.88, 32.96], [-10.56, 1.98, 32.23], [-12.86, 4.59, 32.43], [-13.65, 1.04, 31.98], [-0.12, 3.69, 31.71], [-12.01, 4.44, 30.66], [-4.11, 1.6, 48.79], [-1.79, 2.28, 47.69], [-2.56, 4.89, 47.71], [-1.07, 3.91, 46.88], [-3.36, 1.32, 47.08], [-4.13, 2.99, 46.47], [-4.95, 0.36, 46.5], [-2.59, 0.99, 45.27], [-1.8, 3.62, 45.08], [-4.17, 4.3, 43.98], [-4.99, 1.7, 43.97], [-3.34, 0.75, 43.39], [-0.98, 3.37, 43.33], [-1.72, 5.06, 42.74], [-2.54, 2.43, 42.71], [-4.99, 3.13, 41.57], [-4.11, 0.52, 41.48], [-1.79, 1.21, 40.32], [-2.62, 3.83, 40.3], [-0.98, 2.9, 39.69], [-3.37, 0.28, 39.69], [-4.11, 1.97, 39.08], [-4.93, 4.58, 39.04], [-2.61, 0.04, 37.9], [-1.73, 2.68, 37.81], [-4.18, 3.37, 36.66], [-5.01, 0.75, 36.63], [-3.35, 5.06, 36.06], [-0.98, 2.43, 36.02], [-1.74, 4.11, 35.41], [-2.58, 1.52, 35.41], [-5.02, 2.2, 34.25], [-4.12, 4.77, 34.2], [-1.8, 0.25, 32.96], [-2.64, 2.87, 32.93], [-1.06, 1.97, 32.23], [-3.42, 4.57, 32.41], [-4.19, 1.04, 31.93], [-5.07, 3.7, 31.77], [-2.74, 4.38, 30.57]], "largest_force_eV_per_A": 0.077}, "notes_on_the_results": {"warnings": ["ZnPtF₆'s bare levels, and so the dipole, are those of its partly filled plane, and may be far from a real surface's. So may the line-up, where the crystals hardly bond."]}, "run_times": ["structure search with the learned potential PET-MAD and D3 (240 atoms): 938 s on 16 vCPUs (AMD EPYC).", "r²SCAN+rVV10 potentials and edges of a bulk crystal in our DFT code, 2 runs (6 to 8 atoms): 7 to 11 s each on 16 vCPUs (AMD EPYC).", "HSE06 band edges of a bulk crystal in our DFT code, 2 runs (6 to 8 atoms): 8 to 16 s each on 16 vCPUs (AMD EPYC, Intel Xeon).", "r²SCAN+rVV10 relaxation of a slab in our DFT code, 3 runs (120 to 240 atoms): 192 to 2,889 s each on 16 vCPUs (AMD EPYC, Intel Xeon).", "r²SCAN+rVV10 single point of a slab in our DFT code, 3 runs (120 to 240 atoms): 79 to 478 s each on 16 vCPUs (AMD EPYC, Intel Xeon)."]}